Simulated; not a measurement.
{"reaction": "Pt(acac)2 + H2O → PtH(acac)2(OH)", "what": "Oxidative addition in the gas: the metal inserts into the O–H bond of H2O.", "abbreviations": {"acac": "acetylacetonate, C5H7O2"}, "about": "One reaction of two uncharged molecules in the gas. The first is a precursor for atomic layer or chemical vapour deposition, a fragment of one or the product of its earlier exchanges, and the other a co-reactant, etchant, by-product or radical that it may meet. Such reactions run where doses overlap, and are only analogues of those on a surface. The reaction was listed by rule, so the same pair may react faster in another way, and its molecules may never have been made. Each is taken as a monomer, though some, such as BH3 and many of Al's, dimerise. Formulas show which atoms are joined, and no multiple bonds.", "method": {"program": "PySCF 2.15.1, in Gaussian basis sets with density fitting. Elements beyond Kr have scalar-relativistic core potentials, and lighter ones no relativity.", "search": "The learned potential OrbMol-v2 searched each molecule's shapes, conformers and spins. It sought the path from random guesses with the bonds half made, and by drawing the free molecules together, and followed each saddle down on both sides. Isomers of one complex are taken to interconvert freely.", "structures": "The lowest few forms of each molecule and the lowest path's saddles were relaxed in ωB97X-D3(BJ), in def2-TZVP with def2-SVP on C and H. So were that path's intermediates, and the reactants' complex and the deepest one where the potential binds them by over 34 kJ/mol, in one whole spin. That functional also gave the harmonic vibrations (by finite differences), the dipoles, the Mayer bond orders and the Hirshfeld charges, whose free atoms are spherical, spin-restricted Hartree–Fock ones.", "energies": "Single points on those structures in def2-TZVPD, with no counterpoise correction. ωB97M-V is the main method, and each molecule has the spin that is lowest in it. Open shells are unrestricted, and so is a singlet saddle, pair's complex or molecule with a partly filled d shell, where ωB97X-D3(BJ) finds that lower. Those states were tested for stability only in that functional, from which the others start. The d⁰ molecules of Cr, Ru and Os were tested too, unless a doubt says otherwise, but are taken as open shells only where all four functionals prefer that by 8 kJ/mol or more, since exact exchange favours it. Other singlet molecules are restricted and untested. r²SCAN has no exact exchange, and usually puts barriers too low. Spin–orbit coupling is left out, but for the levels of free O, OH and halogen atoms, which are from separate first-order PBE0 runs in our DFT code.", "thermal_terms": "Ideal gases at 1 bar, of rigid rotors with unscaled harmonic vibrations, each in one conformer. The entropy of modes under about 100 cm⁻¹ is damped by Grimme's formula. All the methods share these terms.", "rates": "Transition-state theory from the free reactants over each saddle, with Eckart's tunnelling. That is in series with their meeting, as hard spheres 5 Å across, and with the products' parting, by detailed balance with such a meeting (or for a single product, with its falling apart at kT/h). They're forward rates, in the limit of high pressure, with any complex in a steady state. An error of 10 kJ/mol changes one eightfold at 300 °C. The shared entropies' error can be tenfold too, and isn't in the spread."}, "known_errors": ["Against measurements on small molecules, ωB97M-V missed three of our five marks. Its reaction enthalpies are off by 7 kJ/mol on average (8%) in 27 cases with no transition metal, which passed, and by 20 (24%) in 14 with one, which missed. Its 16 rates of abstraction are off threefold on average, which passed. Its 12 other rates are off twentyfold, and their changes between like cases by 106%, which missed. The worst are its only two of transition metals: Ti(NMe2)4 with NH3 is ten million times too slow, for no known reason, and Fe(CO)4 with H2, which changes spin, 20,000 times too fast. Its 20 activation energies are off by 7 kJ/mol (42%), which missed. In that order CCSD(T), which lacks that Ti case, is off by 6%, 16%, elevenfold, eightfold and 21%. Four more cases have no calculated rate. Nearly all the rates are of silanes and germanes, and none is of Mo, W, Ru, Rh or Ir, nor of an exchange between centres, a silylation, an addition to an oxo or a transfer of O.", "In 47 random cases with a rate, most of them small, a separate search from other random starts gave one over ten times higher in 1 (2%), by 300,000 times, and over ten times lower in 2.", "DFT refines only the potential's lowest saddle for a stage, unless that fails. "], "molecules": {"Pt(acac)2": {"spin": "singlet", "charges_e": ["Pt +0.34"], "dipole_D": 0.0, "symmetry_number": 4}, "H2O": {"spin": "singlet", "reacting_bonds": ["O–H 0.96 Å, order 1.00"], "dipole_D": 2.05, "symmetry_number": 2}, "PtH(acac)2(OH)": {"spin": "singlet", "reacting_bonds": ["Pt–O 1.95 Å, order 0.91", "Pt–H 1.53 Å, order 0.92"], "charges_e": ["Pt +0.61"], "dipole_D": 4.44, "symmetry_number": 1}}, "the_parted_bond_in_the_product": "O–H 2.48 Å, order 0.00", "reaction_enthalpy_at_298_K_kJ_mol": {"ωB97M-V": 108.5, "PW6B95-D3(BJ)": 114.0, "PBE0-D3(BJ)": 103.4, "r²SCAN-D4": 72.8, "range": "41.2 kJ/mol, 41% of their mean size", "signs": "agree"}, "of_which_zero_point_kJ_mol": 5.3, "reaction_entropy_at_298_K_J_mol_K": -134.2, "ωB97M-V_reaction_free_energy_at_1_bar_kJ_mol": {"100 °C": 158.9, "200 °C": 172.7, "300 °C": 186.3, "400 °C": 199.8}, "paths": [{"whole_spin": "singlet", "tries": 184, "path": "The lowest found. A lower one may exist.", "stages": [{"saddle_between": "the reactants' complex and the product, by descents on the potential, whose saddle is like this one", "imaginary_mode_cm-1": "1254i", "enthalpy_over_the_free_reactants_at_298_K_kJ_mol": {"ωB97M-V": 200.3, "PW6B95-D3(BJ)": 204.3, "PBE0-D3(BJ)": 195.0, "r²SCAN-D4": 169.8, "range": "34.5 kJ/mol, 18% of their mean size", "signs": "agree"}, "of_which_zero_point_kJ_mol": -3.2, "entropy_at_298_K_J_mol_K": -132.4, "parting": ["O–H 1.39 Å, order 0.36"], "forming": ["Pt–O 2.03 Å, order 0.67", "Pt–H 1.59 Å, order 0.64"], "charge_on_the_first_reactants_atoms_e": 0.07, "structure_Å": "Pt 0.00 0.00 0.00; C 0.29 4.23 0.45; H -0.78 4.45 0.29; H 0.47 4.27 1.54; H 0.90 4.99 -0.05; C 0.58 2.84 -0.05; O -0.11 1.93 0.53; C 1.54 2.64 -1.05; H 2.03 3.54 -1.44; C 1.93 1.42 -1.60; C 3.00 1.38 -2.67; H 2.56 0.96 -3.59; H 3.81 0.71 -2.35; H 3.41 2.38 -2.88; O 1.48 0.26 -1.30; C -3.50 -0.30 2.39; H -4.55 0.01 2.29; H -3.05 0.21 3.26; H -3.46 -1.38 2.58; C -2.69 0.02 1.16; O -1.46 -0.39 1.29; C -3.30 0.65 0.09; H -4.35 0.88 0.24; C -2.76 1.01 -1.20; C -3.76 1.61 -2.18; H -4.26 2.49 -1.73; H -4.55 0.88 -2.41; H -3.25 1.91 -3.10; O -1.59 0.86 -1.58; O 0.27 -2.00 -0.21; H -0.46 -2.38 0.29; H 0.86 -1.14 0.71"}]}], "rates": {"°C": [100, 200, 300, 400], "log10_rate_constant_cm3_per_molecule_and_s": {"ωB97M-V": [-40.9, -35.0, -31.1, -28.4], "PW6B95-D3(BJ)": [-41.4, -35.5, -31.5, -28.7], "PBE0-D3(BJ)": [-40.1, -34.4, -30.6, -27.9], "r²SCAN-D4": [-36.6, -31.7, -28.4, -26.0], "range": [4.8, 3.8, 3.1, 2.7]}, "ωB97M-V_log10_chance_per_collision": [-31.6, -25.8, -22.0, -19.2], "ωB97M-V_limited_at_300_°C_by": "a saddle", "ωB97M-V_tunnelling_factor_at_the_highest_saddle": [3.3, 2.0, 1.6, 1.4]}, "doubts": ["A single product has to lose its energy in collisions, so at a reactor's low pressure the rate can be far lower, or the product may fall apart in another way.", "Some of these results are doubtful; see the notes after them."], "notes_on_the_results": {"doubts": ["In ωB97X-D3(BJ) PtH(acac)2(OH) has a singlet form at least 58 kJ/mol lower, in which a ligand has left the Pt, so it may not last."]}, "run_times": ["search over shapes, conformers and spins, with the learned potential OrbMol-v2, 2 runs (29 to 32 atoms): 145 to 217 s each on 16 vCPUs (AMD EPYC).", "ωB97X-D3(BJ) relaxations and vibrations, and single points in four functionals, in PySCF, 2 runs (29 to 32 atoms): 3,255 to 7,979 s each on 16 vCPUs (AMD EPYC).", "search over shapes, conformers and spins, with the learned potential OrbMol-v2 (3 atoms): 13 s on 4 vCPUs (Intel Xeon).", "ωB97X-D3(BJ) relaxations and vibrations, and single points in four functionals, in PySCF (3 atoms): 18 s on 4 vCPUs (AMD EPYC).", "search for a reaction's path, with the learned potential OrbMol-v2, 2 runs (32 atoms): 1,496 to 1,790 s each on 16 vCPUs (AMD EPYC).", "ωB97X-D3(BJ) saddle search and vibrations, and single points in four functionals, in PySCF (32 atoms): 6,419 s on 16 vCPUs (Intel Xeon)."]}